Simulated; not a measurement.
{"property": "cleavage with guests", "host": "Mo", "host_structure": "bcc", "plane": "(1 1 0)", "guest": "S on Mo sites", "coverage": "3.56 per nm², which is 1 in 4 of the plane's own cells", "series": ["The cleavage of bcc Mo on (1 1 0), with guests on Mo sites, 1 in 4 cells", "The cleavage of bcc Mo on (1 1 0), with S on Mo sites"], "definition": "The guests lie in an ordered sheet at the cut. The work of separation is the energy to part the crystal at a cut, per unit area, and so is the sum of the two new faces' energies. The rigid one moves the two sides apart with no atom relaxed, and the traction is its slope with the opening. The relaxed work's change for each guest is the guest's energy on the new face less that in the crystal, which is the segregation energy in Rice and Wang's theory of embrittlement. A negative one weakens the crystal. The number of guests is fixed, as in a fast fracture, and every cell is neutral. The relaxed work takes them from their lowest form in the crystal to their lowest on a face, and the rigid one parts the crystal as it has relaxed around them. The rigid values are those of one cut. The cut one layer further along, or one that leaves the guests on the other half, can be weaker. Other defects of the same atoms in the crystal, such as an interstitial guest beside a vacancy, weren't searched, and may be lower. The z axis is the plane's normal, so a slab's upper face is (1 1 0).", "method": "r²SCAN in VASP 6.6.1 (a patched build), on 28 sites that are 15.6 Å thick, in a cell of 5.46 × 5.46 Å at 109°, with about 12.5 Å of vacuum once they're apart. The learned potential PET-MAD ranked the plane's cuts, of which r²SCAN's lowest was taken, and searched the clean faces for a reconstruction in this cell. It then relaxed the guest from the faces' outermost Mo sites, and from each sort of Mo site in the crystal, in 22 relaxations. r²SCAN relaxed the lowest forms, and every value and structure here is DFT's. In the crystal the plane's lattice and the cell's lean were held, and its height relaxed on the coarser mesh, so the traction at no opening isn't quite zero. The guest was given no moment of its own in its relaxations. In the guest's relaxations, the host's own atoms were given moments only on a face whose clean form has some. Proposed forms in which a layer peels off, or a whole dense plane of a clean face slides onto other sites, were left out, since in a metastable crystal they begin another phase. The slab's middle, with 4 of its atoms, was held as in the crystal. The rest was relaxed on 25 k-points, and the energy is on 72 k-points, with Methfessel–Paxton smearing of 0.16 eV and, where its faces differ, a dipole correction. A relaxation had that only if the slab has a gap and its two vacuum levels differ by over 1 eV. The closed cell has the same points in the plane, and its cut was opened by lengthening its third vector, with fewer points along that as it opens, which can move the curve's tail by up to 3% of the work. All values are from plane waves to 600 eV and the PAW datasets Mo_sv_GW and S_h. Stresses were corrected for the basis's Pulay stress. Moments, parallel on each face, were tried on any d elements among the atoms that lose bonds. A magnetic state is given if it's over 4 meV lower, so where moments are just setting in, a traction can be too high by a few per cent of the peak. PBEsol, RPBE and r²SCAN+rVV10 repeated the key energies, and the traction at r²SCAN's peak, as single points on its structures, strained to their own lattices, but for r²SCAN+rVV10, which is on r²SCAN's. The other functionals had the starting moments of r²SCAN's magnetic states, and tried no others. Bader's charges are from critic2. Neighbours are listed out to 3.33 Å, or to 1.22 times the nearest one's distance if that is more, and gaps are those on the k-mesh. There is no spin–orbit coupling, zero-point motion or temperature.", "known_errors": "On the cases calculated so far, the main method missed its check against published measurements, most of them taken from abstracts or at second hand: against solutes' measured enthalpies of segregation to elements' surfaces, the sign was right in 63 of 69. The size was off by 85% (0.33 eV) at the median of 30, and typically 1.7 times the measured one, and the order was right in 87% of the pairs whose measurements differ by over 30%. In a few tests, a finer k-mesh, a thicker slab or single points in a second code, our DFT code, moved a guest's change in the relaxed work by about 0.01 eV, or under 1% of its cell's work. A harder search of 9 random cases moved none by over 0.01 eV. Those forms are included, but a face, or a guest on a site, may have a lower one too. The changes in the rigid work and the traction depend far more on the guest's form, and on how it lies to the cut: with N in AlN, two equally low forms give the first as 0.0 and −1.0 eV. ", "change_in_the_relaxed_work_eV_per_guest": {"r2SCAN": -2.96, "PBEsol": -2.39, "RPBE": -2.76, "r2SCAN+rVV10": -2.91}, "agreement_on_that_change": "The methods agree on the sign. They span 0.57 eV, or 21% of their mean size.", "change_in_the_relaxed_work_percent": {"r2SCAN": -27.9, "PBEsol": -22.0, "RPBE": -29.3, "r2SCAN+rVV10": -24.7}, "change_in_the_rigid_work_eV_per_guest": {"r2SCAN": -2.26, "PBEsol": -2.02, "RPBE": -2.07, "r2SCAN+rVV10": -2.28}, "change_in_the_peak_traction_percent": {"r2SCAN": -22.8, "PBEsol": -19.4, "RPBE": -22.2, "r2SCAN+rVV10": -21.6}, "agreement_on_the_traction's_change": "The methods agree on the sign. They span 3.4 percentage points, or 16% of their mean size.", "relaxed_work_of_separation_J_per_m2": {"with_guests": {"r2SCAN": 4.37, "PBEsol": 4.88, "RPBE": 3.73, "r2SCAN+rVV10": 5.05}, "clean": {"r2SCAN": 6.05, "PBEsol": 6.26, "RPBE": 5.28, "r2SCAN+rVV10": 6.71}}, "peak_traction_GPa": {"with_guests": {"r2SCAN": 30.6, "PBEsol": 32.6, "RPBE": 27.4, "r2SCAN+rVV10": 32.5}, "clean": {"r2SCAN": 39.7, "PBEsol": 40.5, "RPBE": 35.3, "r2SCAN+rVV10": 41.5}}, "cut": {"bonds_broken_in_the_cell": "8 Mo–Mo of 2.73 Å, 8 Mo–Mo of 3.15 Å", "outermost_atoms": "4 Mo on both faces", "gap_between_its_atomic_planes_ang": 2.23}, "perfect_crystal_r2SCAN": {"space_group": "Im-3m (229)", "conventional_cell_to_which_the_indices_refer": {"a_ang": 3.151}, "atoms": [{"element": "Mo", "neighbours_ang": "8 Mo at 2.729, 6 Mo at 3.151", "bader_charge_e": 0.0}]}, "guest_in_the_crystal_r2SCAN": {"distance_from_the_cut's_middle_ang": 1.09, "neighbours_ang": "1 Mo at 2.369, 1 Mo at 2.391, 1 Mo at 2.637, 1 Mo at 2.662, 2 Mo at 2.756, 1 Mo at 2.884, 1 Mo at 2.897, 2 Mo at 3.103, 1 Mo at 3.126, 1 Mo at 3.254", "bader_charge_e": -1.0, "expansion_along_the_normal_ang": -0.09, "starts_on_the_coarser_mesh": [{"start": "one of the search's", "energy_eV": 0.24, "distance_from_the_cut's_middle_ang": 1.09, "neighbours_ang": "4 Mo at 2.662, 4 Mo at 2.729, 6 Mo at 3.153"}, {"start": "one of the search's", "ended": "as the one given"}], "structure": {"cell_ang": [[5.458, 0.0, 0.0], [-1.819, 5.146, 0.0], [-0.91, -1.287, 15.505]], "atoms_ang": ["Mo 0.884 1.226 1.072", "Mo 1.802 2.523 3.272", "Mo 2.718 3.814 5.541", "Mo 3.624 5.096 7.741", "Mo 4.531 6.383 10.009", "Mo 5.452 7.696 12.234", "Mo 0.007 3.800 1.081", "Mo 0.895 5.091 3.310", "Mo 1.799 6.391 5.512", "Mo 2.724 7.664 7.765", "Mo 3.621 8.953 9.968", "Mo 4.516 10.261 12.142", "Mo 5.446 11.495 14.391", "Mo 3.605 1.259 1.136", "Mo 4.527 2.529 3.310", "Mo 5.452 3.808 5.514", "Mo 6.344 5.103 7.766", "Mo 7.259 6.387 9.969", "Mo 8.191 7.659 12.197", "Mo 9.052 8.955 14.393", "Mo 2.730 3.844 1.040", "Mo 3.629 5.094 3.292", "Mo 4.534 6.386 5.527", "Mo 5.445 7.672 7.748", "Mo 6.357 8.952 9.985", "Mo 7.246 10.225 12.209", "Mo 8.216 11.497 14.390", "S 5.954 9.158 14.401"]}}, "guest_on_a_face_r2SCAN": {"face": "upper", "height_over_the_host's_outermost_atom_ang": 1.18, "neighbours_ang": "1 Mo at 2.402, 2 Mo at 2.500, 1 Mo at 3.321", "bader_charge_e": -0.92, "work_function_eV": {"upper_face": 4.77, "lower_face": 4.58}, "starts_on_the_coarser_mesh": [{"start": "one of the search's", "ended": "as the one given"}], "structure": {"cell_ang": [[5.458, 0.0, 0.0], [-1.819, 5.146, 0.0], [0.0, 0.0, 25.9]], "atoms_ang": ["Mo 0.905 1.280 6.340", "Mo 1.817 2.571 8.441", "Mo 2.725 3.855 10.714", "Mo 3.639 5.146 12.935", "Mo 4.548 6.433 15.205", "Mo 5.491 7.766 17.390", "Mo -0.002 3.860 6.319", "Mo 0.910 5.142 8.459", "Mo 1.818 6.430 10.685", "Mo 2.729 7.720 12.935", "Mo 3.638 9.010 15.141", "Mo 4.578 10.268 17.429", "Mo 5.429 11.443 19.468", "Mo 3.639 1.285 6.319", "Mo 4.544 2.573 8.459", "Mo 5.456 3.858 10.685", "Mo 6.368 5.146 12.935", "Mo 7.282 6.434 15.141", "Mo 8.154 7.740 17.429", "Mo 8.979 8.933 19.468", "Mo 2.724 3.853 6.336", "Mo 3.638 5.145 8.440", "Mo 4.545 6.428 10.704", "Mo 5.458 7.720 12.935", "Mo 6.361 8.996 15.162", "Mo 7.309 10.337 17.381", "Mo 8.245 11.661 19.484", "S 7.038 9.954 20.669"]}}, "clean_slab_r2SCAN": {"work_function_eV": 4.57, "largest_move_from_the_crystal's_sites_ang": 0.09}, "rigid_opening_with_guests_r2SCAN": {"columns": ["opening_ang", "energy_J_per_m2", "traction_GPa"], "rows": ["0 | 0.0 | -0.57", "0.25 | 0.309 | 22.3", "0.45 | 0.838 | 29.3", "0.6 | 1.29 | 30.6", "0.65 | 1.443 | 30.5", "0.9 | 2.177 | 27.7", "1.4 | 3.329 | 18.4", "2.2 | 4.333 | 7.83", "apart | 4.942 | –"]}, "rigid_opening_clean_r2SCAN": {"columns": ["opening_ang", "energy_J_per_m2", "traction_GPa"], "rows": ["0 | 0.0 | 0.13", "0.25 | 0.401 | 28.6", "0.45 | 1.081 | 37.9", "0.65 | 1.866 | 39.7", "0.9 | 2.825 | 36.3", "1.4 | 4.33 | 23.6", "2.2 | 5.57 | 9.24", "apart | 6.232 | –"]}, "run_times": ["r²SCAN relaxation of the crystal, in VASP (1 atoms): 178 s on 16 vCPUs (AMD EPYC).", "a search of cuts and their faces on the learned potential PET-MAD (7 atoms): 66 s on 16 vCPUs (Intel Xeon).", "r²SCAN relaxation of a slab, in VASP (7 atoms): 404 s on 16 vCPUs (AMD EPYC).", "r²SCAN trial of moments, in VASP (7 atoms): 404 s on 16 vCPUs (AMD EPYC).", "r²SCAN relaxation of a slab, from a shake, in VASP (7 atoms): 594 s on 16 vCPUs (AMD EPYC).", "a search of faces in a wider cell on the learned potential PET-MAD (28 atoms): 178 s on 16 vCPUs (AMD EPYC).", "r²SCAN relaxation of a slab, in VASP, 2 runs (28 atoms): 754 to 4,753 s each on 32 vCPUs (AMD EPYC).", "r²SCAN trial of moments, in VASP (28 atoms): 2,015 s on 32 vCPUs (AMD EPYC).", "r²SCAN relaxation of a slab, from a shake, in VASP (28 atoms): 4,034 s on 32 vCPUs (AMD EPYC).", "a search of a guest's sites on the learned potential PET-MAD (28 atoms): 116 s on 16 vCPUs (AMD EPYC).", "r²SCAN single point of the closed cell, in VASP, 3 runs (28 atoms): 1,199 to 2,669 s each on 32 vCPUs (AMD EPYC).", "r²SCAN single point of a slab, in VASP, 4 runs (28 atoms): 1,234 to 6,864 s each on 32 vCPUs (AMD EPYC, Intel Xeon).", "r²SCAN single point of a partly opened cut, in VASP, 13 runs (28 atoms): 994 to 3,122 s each on 32 vCPUs (AMD EPYC).", "PBEsol relaxation of the crystal, in VASP (1 atoms): 78 s on 16 vCPUs (AMD EPYC).", "PBEsol single point of the closed cell, in VASP, 2 runs (28 atoms): 1,186 to 1,787 s each on 32 vCPUs (AMD EPYC).", "PBEsol single point of a slab, in VASP, 4 runs (28 atoms): 665 to 1,673 s each on 32 vCPUs (AMD EPYC, Intel Xeon).", "PBEsol single point of a partly opened cut, in VASP, 2 runs (28 atoms): 1,019 to 1,440 s each on 32 vCPUs (AMD EPYC).", "RPBE relaxation of the crystal, in VASP (1 atoms): 36 s on 16 vCPUs (AMD EPYC).", "RPBE single point of the closed cell, in VASP, 2 runs (28 atoms): 1,054 to 1,807 s each on 32 vCPUs (AMD EPYC).", "RPBE single point of a slab, in VASP, 4 runs (28 atoms): 867 to 1,586 s each on 32 vCPUs (AMD EPYC, Intel Xeon).", "RPBE single point of a partly opened cut, in VASP, 2 runs (28 atoms): 1,130 to 1,377 s each on 32 vCPUs (AMD EPYC).", "r²SCAN+rVV10 single point of the closed cell, in VASP, 2 runs (28 atoms): 2,515 to 2,579 s each on 32 vCPUs (AMD EPYC).", "r²SCAN+rVV10 single point of a slab, in VASP, 4 runs (28 atoms): 1,293 to 4,691 s each on 32 vCPUs (AMD EPYC, Intel Xeon).", "r²SCAN+rVV10 single point of a partly opened cut, in VASP, 2 runs (28 atoms): 1,547 to 1,916 s each on 32 vCPUs (AMD EPYC, Intel Xeon).", "r²SCAN relaxation of the crystal with its guest, in VASP, 2 runs (28 atoms): 1,371 to 2,410 s each on 32 vCPUs (AMD EPYC, Intel Xeon)."]}